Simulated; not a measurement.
{"series": "Pairs of C on a site of O with a defect on a site of O in α-Al2O3, at the charge +2", "what_changes": "the partner", "about": "These values are gathered from the members' own records, and the series may have further members that aren't given here. A pair of members is compared in the methods that have both. The methods disagree on it if two put it in opposite orders, each by more than any stated margin, and it's otherwise too close to tell if one is within that margin. Signs are counted likewise. A percentage is null where the mean size is within the margin. Agreement between methods doesn't show that they're right.", "quantities": [{"quantity": "the relaxation volume with the Fermi level tied to the conduction band's edge, in Å³", "methods_and_checks": ["Plane-wave PAW DFT, from supercells' stresses, with each method on its own lattice. Against measurements, and as a share of their mean size, HSE06 missed the volumes of 12 dopants in Si, Ge, GaAs and diamond by 20% on average, the pressure shifts of 16 levels in Si, Ge, GaAs and InP by 19%, and the traceless dipoles of 6 defects in Si and diamond by 26%, with every clear sign right. Most of those levels' shifts are largely the band's own. No other host was checked, and so no oxide or nitride."], "members": [{"member": "C on a site of O", "HSE06": 27.7, "DD-r²SCAN": 27.3, "r²SCAN": 27.3}, {"member": "F on a site of O", "note": "In the search this pair lay above its separated parts at every Fermi level, so it isn't bound, and would last only while they can't move.", "HSE06": 24.6, "DD-r²SCAN": 23.9, "r²SCAN": 24.2}, {"member": "a vacancy of O", "HSE06": 20.9, "DD-r²SCAN": 20.4, "r²SCAN": 20.7}], "agreement": {"margin": 0.7, "all methods": {"on_each_member's_sign": {"agree": 3, "disagree": 0}, "on_each_pair's_order": {"agree": 3, "disagree": 0}}, "DD-r²SCAN against HSE06": {"on_each_member's_sign": {"agree": 3, "disagree": 0}, "on_each_pair's_order": {"agree": 3, "disagree": 0}, "mean_difference": -0.533, "mean_absolute_difference_as_percent_of_the_mean_size": 2.2, "mean_absolute_difference_in_changes_between_members_as_percent_of_their_mean_size": 4.4}, "r²SCAN against HSE06": {"on_each_member's_sign": {"agree": 3, "disagree": 0}, "on_each_pair's_order": {"agree": 3, "disagree": 0}, "mean_difference": -0.333, "mean_absolute_difference_as_percent_of_the_mean_size": 1.4, "mean_absolute_difference_in_changes_between_members_as_percent_of_their_mean_size": 2.9}}}]}